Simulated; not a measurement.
{"formula": "SnNb2Te4", "space_group": "P2_1/c", "property": "Bader charges", "method": {"name": "r²SCAN+rVV10, with Bader's analysis of the density", "program": "our DFT code", "known_error": "In our tests on over 100 crystals, our DFT code's and VASP's mean charges of an element differed by 0.01 e in the median, and by about 0.3 e at most, in perchlorates, where our DFT code's match a calculation with all the electrons."}, "notes": ["A Bader charge is not an oxidation state: in a salt it's usually smaller, and in an alloy it also counts how the atoms share the space.", "Our own script averages the atoms' charges, and gives any maximum of the density on a bond between two like atoms of a non-metal or metalloid to those atoms.", "Electrons between the atoms, as in an electride, count as an atom's unless the density has a maximum there.", "The values leave out spin–orbit coupling."], "caution": "The crystal's structure or ground state is in some doubt; see the notes after the results.", "values": {"mean_charges_e": {"Sn": 0.09, "Nb": 1.07, "Te": -0.56}, "mean_basin_volumes_Å3": {"Sn": 21.6, "Nb": 15.4, "Te": 36.0}}, "structure": {"cell": {"a": 6.737, "b": 8.142, "c": 15.115, "beta": 108.74}, "sites": [["Sn", "4e", 0.2503, 0.1257, 0.2511], ["Nb", "4e", 0.1421, 0.0289, 0.7496], ["Nb", "4e", 0.3581, 0.7198, 0.7501], ["Te", "4e", 0.0456, 0.2495, 0.3825], ["Te", "4e", 0.1434, 0.7459, 0.3818], ["Te", "4e", 0.356, 0.5036, 0.1175], ["Te", "4e", 0.4528, 0.0041, 0.1186]], "relaxed_in": "r²SCAN+rVV10", "starting_structure": "a guess, made by putting other elements into another crystal's structure, and relaxing or resizing it with learned potentials"}, "ground_state": {"method": "r²SCAN+rVV10", "program": "our DFT code", "energy_above_hull_meV_per_atom": 0, "magnetic_order": "none"}, "notes_on_the_results": {"notes": ["The remaining notes are on the crystal's structure and ground state.", "The ground state's bands, in r²SCAN+rVV10, touch or overlap only slightly, and that functional can close a real gap."]}, "run_times": {"this_property": ["Our DFT code, r²SCAN+rVV10 single point with Bader charges (28 atoms, 120 k-points): 85 s on 16 vCPUs (AMD EPYC)."]}}